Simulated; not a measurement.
{"material": "R-3m Ca₂PI(10-14) on Pm-3m SrTiO₃(100)", "family": "junctions of semiconductors and insulators", "design": {"substrate": "SrTiO3", "film": "Ca2PI", "fit": 1}, "method": "One abrupt interface between two stoichiometric slabs in vacuum, at 0 K, with the film strained to the substrate. Indices are on the axes of each space group's standard setting. Each crystal was relaxed beforehand in r²SCAN+rVV10 in VASP. The learned potential PET-MAD ranked its faces and endings, and with D3 chose the arrangement, and but for magnetic metals and some other magnets set the film's thinning and inner displacements and each slab's far face, which DFT holds as they are. r²SCAN+rVV10 in our DFT code (PAW, 480 eV, dipole correction) relaxed up to 6 Å on each side of the interface, and the same atoms of each slab alone, for up to three pairs of endings. The values are those of the pair with the highest work of separation less the cost of its two cuts, which is the potential's less what the bare slabs gain in DFT. Band edges are those of the unstrained bulk crystals in HSE06, plus any spin–orbit shift from r²SCAN in VASP, lined up by the atoms' potentials in each slab's middle, and followed to the interface along any field there.", "check_against_measurements": {"summary": "The valence offsets were compared with published measurements on 103 pairs, whatever face was measured, and the conduction offsets on 40, many of them derived from measured gaps. They were 0.91 and 0.93 eV off (root mean square). Half of the valence offsets were within 0.38 eV, but 19 missed by over 1 eV, and the worst by 3.9 eV. Sorted afterwards, those with a face that is said to be made neutral by a partly filled plane, or with a warning of a field, did no better than predicting no change, and those with a gap of over 6 eV were about 1.2 eV off. The work and the dipole are unchecked. About a fifth of the library was added after this comparison: most of its magnets, ordered alloys and semimetals, every crystal of over 24 atoms, and those with Pr, Nd or a noble gas.", "properties": {"valence offset": {"bar": "missed, with a mean error in a change of 0.92 eV, against a bar of 0.35 and 1.76 for predicting no change", "least_change_taken_as_resolved": "0.95 eV"}, "conduction offset": {"bar": "missed, with a mean error in a change of 0.70 eV, against a bar of 0.35 and 1.42 for predicting no change", "least_change_taken_as_resolved": "0.95 eV"}}}, "known_limit": "Our DFT code often warns that a k-mesh, which is shifted off Γ, lacks the crystal's symmetry. For 107 bulk crystals with that warning, the HSE06 gaps were within 0.1 eV of VASP's. Its effect on the slabs is untested.", "warnings": ["Nothing tests how far the two crystals would react in time, or whether this interface could be grown. Other faces, endings or oxygen contents can give very different values."], "substrate": {"formula": "SrTiO3", "space_group": "Pm-3m", "lattice_lengths_A": [3.902, 3.902, 3.902], "face": "(100)", "cells_in_the_ending": 1, "outer_planes_before_relaxing": "TiO₂, SrO at 2.0 Å", "on_the_relaxed_bare_face": "each element's outermost atom lies at a depth of 0.0 Å for O, 0.1 Å for Ti and 1.8 Å for Sr", "hse06_gap_eV": 3.34, "r2scan_rvv10_gap_without_spin_orbit_coupling_eV": 2.27, "spin_orbit_coupling_included": true, "bare_ionisation_energy_eV": 7.17, "bare_electron_affinity_eV": 3.83}, "film": {"formula": "Ca2PI", "space_group": "R-3m", "lattice_lengths_A": [4.289, 4.289, 22.14], "face": "(10-14)", "cells_in_the_ending": 1, "outer_planes_before_relaxing": "CaPI, Ca at 0.5 Å", "on_the_relaxed_bare_face": "each element's outermost atom lies at a depth of 0.0 Å for I, 0.1 Å for Ca and 0.1 Å for P", "note": "The lattice lengths are the unstrained crystal's, and the bare levels the strained film's.", "hse06_gap_eV": 2.32, "r2scan_rvv10_gap_without_spin_orbit_coupling_eV": 1.91, "spin_orbit_coupling_included": true, "bare_ionisation_energy_eV": 4.47, "bare_electron_affinity_eV": 2.14}, "fit": "2 cells of Ca₂PI(10-14) on 5 of SrTiO₃(100), with [20-2-1] along [012], in 76.1 Å² and 173 atoms; the film is strained by +1.7% and −1.8% in the plane and +0.2% along its normal", "values": {"valence_offset_eV": 2.54, "conduction_offset_eV": 1.53, "work_of_separation_J_per_m2": 0.96, "shortest_distance_across_A": 2.31, "interface_dipole_eV": -0.17, "alignment": "staggered (type II), with the lower conduction edge in SrTiO₃ and the higher valence edge in Ca₂PI"}, "standard_errors": {}, "definitions": {"valence_offset_eV": "The film's valence edge less the substrate's.", "conduction_offset_eV": "The film's conduction edge less the substrate's.", "work_of_separation_J_per_m2": "The energy to part the interface into two relaxed slabs, with the film still strained.", "shortest_distance_across_A": "The shortest distance between an atom of the substrate and one of the film.", "interface_dipole_eV": "How far joining raises the film's levels against the substrate's, from where a common vacuum level puts them."}, "search": ["the learned potential PET-MAD, with D3's dispersion, relaxed 32 placings of 2 pairs of endings, and has a work of separation of 1.03 J/m² for this one", "SrTiO₃ ends, before relaxing and in one cell of its face, in TiO₂, SrO at 2.0 Å", "Ca₂PI ends, before relaxing and in one cell of its face, in CaPI, Ca at 0.5 Å"], "other_endings": ["in the same DFT with SrTiO₃ ending in SrO, TiO₂ at 2.0 Å, which ranks 0.34 J/m² behind: valence offset +1.70 eV, conduction offset +0.69 eV, dipole +1.57 eV and work of separation 0.62 J/m², with a bare ionisation energy of 4.59 eV for SrTiO₃ and Ca–O nearest across (its joined cell's furthest atom, of Ca, moved 0.62 Å)"], "bonding": "shortest distance across 2.31 Å (Ca–O, the film's atom first); contacts within 1.17 times their covalent radii and 0.7 Å of both atoms' shortest: Ca–O 7.9 per nm² at 2.31–2.69 Å, P–Ti 2.6 per nm² at 2.44–2.55 Å, Ca–Ti 1.3 per nm² at 3.39 Å", "structure": {"cell_A": [[3.902, 7.804, 0.0], [-7.804, 3.902, 0.0], [0.0, 0.0, 50.4]], "symbols": "Sr O Ti O O Sr O Ti O O Sr O Ti O O Sr O Ti O O Sr O Ti O O Sr O Ti O O Sr O Ti O O Sr O Ti O O Sr O Ti O O Sr O Ti O O Sr O Ti O O Sr O Ti O O Sr O Ti O O Sr O Ti O O Sr O Ti O O Sr O Ti O O Sr O Ti O O Sr O Ti O O Sr O Ti O O Sr O Ti O O Sr O Ti O O Sr O Ti O O Sr O Ti O O Sr O Ti O O Sr O Ti O O Ca P I Ca Ca P I Ca Ca P I Ca Ca P I Ca Ca P I Ca Ca P I Ca Ca P I Ca Ca P I Ca Ca P I Ca Ca P I Ca Ca P I Ca Ca P I Ca", "substrate_atoms": 125, "positions_from_the_learned_potential_A": [[-3.9, 3.9, 7.53], [-1.95, 5.85, 7.33], [-1.95, 5.85, 9.23], [-3.9, 5.85, 9.27], [-1.95, 3.9, 9.27], [-3.9, 3.9, 11.28], [-1.95, 5.85, 11.24], [-1.95, 5.85, 13.17], [-3.9, 5.85, 13.17], [-1.95, 3.9, 13.17], [-3.9, 3.9, 15.12], [-1.95, 5.85, 15.12], [-1.95, 5.85, 17.07], [-3.9, 5.85, 17.07], [-1.95, 3.9, 17.07], [-3.9, 3.9, 19.03], [-1.95, 5.85, 19.03], [-1.95, 5.83, 21.03], [-3.89, 5.86, 21.05], [-1.95, 3.89, 20.99], [-3.93, 4.05, 23.02], [-1.83, 5.88, 22.93], [-1.93, 5.56, 25.18], [-3.75, 5.95, 24.95], [-1.91, 3.83, 24.7], [-3.9, 7.81, 7.53], [-1.95, 9.75, 7.33], [-1.95, 9.76, 9.23], [-3.9, 9.75, 9.27], [-1.95, 7.8, 9.27], [-3.9, 7.8, 11.28], [-1.95, 9.75, 11.24], [-1.95, 9.76, 13.17], [-3.9, 9.76, 13.17], [-1.95, 7.8, 13.17], [-3.9, 7.8, 15.12], [-1.95, 9.76, 15.12], [-1.95, 9.76, 17.07], [-3.9, 9.76, 17.07], [-1.95, 7.8, 17.07], [-3.9, 7.8, 19.03], [-1.95, 9.76, 19.03], [-1.97, 9.75, 20.92], [-3.9, 9.77, 20.98], [-1.94, 7.84, 21.01], [-3.86, 7.68, 22.97], [-2.01, 9.92, 22.95], [-1.93, 9.82, 24.74], [-3.91, 9.75, 24.86], [-1.93, 8.0, 25.0], [-7.8, 3.9, 7.53], [-5.86, 5.85, 7.33], [-5.85, 5.85, 9.23], [-0.0, 1.95, 9.27], [-5.85, 3.9, 9.27], [-7.8, 3.9, 11.28], [-5.85, 5.85, 11.24], [-5.85, 5.85, 13.17], [0.0, 1.95, 13.17], [-5.85, 3.9, 13.17], [0.0, 0.0, 15.12], [-5.85, 5.85, 15.12], [-5.85, 5.85, 17.07], [0.0, 1.95, 17.07], [-5.85, 3.9, 17.07], [0.0, 0.0, 19.03], [-5.85, 5.85, 19.03], [-5.89, 5.84, 20.99], [0.02, 1.96, 20.93], [-5.84, 3.91, 20.93], [3.89, 7.8, 22.86], [-5.94, 5.74, 23.02], [-6.08, 5.89, 25.07], [-0.09, 1.95, 25.09], [-5.73, 3.97, 25.31], [0.0, 3.9, 7.53], [1.95, 5.85, 7.33], [1.95, 5.85, 9.23], [-0.0, 5.85, 9.27], [-5.85, 7.8, 9.27], [0.0, 3.9, 11.28], [1.95, 5.85, 11.24], [1.95, 5.85, 13.17], [0.0, 5.85, 13.17], [1.95, 3.9, 13.17], [0.0, 3.9, 15.12], [1.95, 5.85, 15.12], [1.95, 5.85, 17.07], [0.0, 5.85, 17.07], [1.95, 3.9, 17.07], [0.0, 3.9, 19.03], [1.95, 5.85, 19.03], [1.92, 5.85, 20.89], [0.02, 5.85, 20.91], [-5.83, 7.81, 21.03], [-0.01, 3.88, 22.94], [1.84, 5.92, 22.88], [1.99, 5.84, 24.65], [0.13, 5.81, 25.19], [-5.74, 7.83, 24.7], [0.0, 7.81, 7.53], [-1.95, 1.95, 7.33], [-1.95, 1.95, 9.23], [-0.0, 9.75, 9.27], [1.95, 7.8, 9.27], [0.0, 7.8, 11.28], [-1.95, 1.95, 11.24], [-1.95, 1.95, 13.17], [-3.9, 1.95, 13.17], [1.95, 7.8, 13.17], [0.0, 7.8, 15.12], [-1.95, 1.95, 15.12], [-1.95, 1.95, 17.07], [-3.9, 1.95, 17.07], [1.95, 7.8, 17.07], [0.0, 7.8, 19.03], [-1.95, 1.95, 19.03], [-1.99, 1.94, 20.9], [-3.89, 1.95, 21.02], [1.97, 7.8, 20.93], [-0.12, 7.73, 22.99], [-1.77, 1.88, 22.86], [-2.05, 1.84, 24.61], [-3.88, 2.02, 24.59], [1.93, 7.81, 24.8], [-7.38, 4.12, 43.02], [-0.76, 2.74, 42.94], [1.22, 6.69, 43.07], [-1.88, 5.36, 42.71], [-0.65, 2.95, 40.12], [-5.68, 7.52, 39.89], [-3.74, 11.41, 39.85], [0.99, 6.23, 39.68], [-5.59, 7.69, 37.06], [1.08, 6.4, 36.82], [-0.87, 2.5, 36.82], [-0.05, 9.02, 36.57], [1.17, 6.58, 33.97], [-3.87, 11.15, 33.73], [-5.82, 7.25, 33.72], [-1.1, 2.05, 33.48], [-3.78, 11.32, 30.89], [-0.99, 2.28, 30.64], [0.89, 6.07, 30.74], [-2.19, 4.88, 30.4], [-0.91, 2.34, 27.75], [-2.11, 5.23, 27.6], [-0.04, 8.94, 27.74], [0.55, 5.7, 27.47], [-3.48, 2.17, 43.02], [-4.66, 4.69, 42.94], [-2.69, 8.64, 43.07], [-5.79, 7.32, 42.71], [-4.55, 4.91, 40.12], [-1.78, 5.57, 39.89], [0.16, 9.46, 39.85], [-2.91, 8.18, 39.68], [-1.69, 5.74, 37.06], [-2.82, 8.36, 36.82], [-4.77, 4.45, 36.82], [-3.96, 10.97, 36.57], [-2.73, 8.54, 33.97], [0.04, 9.2, 33.73], [-1.91, 5.3, 33.72], [-5.0, 4.01, 33.48], [0.13, 9.36, 30.87], [-4.91, 4.15, 30.63], [-2.97, 8.07, 30.74], [-5.98, 6.73, 30.36], [-4.83, 4.23, 27.6], [-6.04, 6.79, 27.56], [-4.18, 10.77, 27.86], [-3.72, 7.77, 26.43]], "relaxed_positions_A": [[-3.9, 3.9, 7.53], [-1.95, 5.85, 7.33], [-1.95, 5.85, 9.23], [-3.9, 5.85, 9.27], [-1.95, 3.9, 9.27], [-3.9, 3.9, 11.28], [-1.95, 5.85, 11.24], [-1.95, 5.85, 13.17], [-3.9, 5.85, 13.17], [-1.95, 3.9, 13.17], [-3.9, 3.9, 15.12], [-1.95, 5.85, 15.12], [-1.95, 5.85, 17.07], [-3.9, 5.85, 17.07], [-1.95, 3.9, 17.07], [-3.9, 3.9, 19.03], [-1.95, 5.85, 19.03], [-1.95, 5.82, 21.05], [-3.89, 5.86, 21.04], [-1.95, 3.9, 20.99], [-3.93, 4.04, 23.03], [-1.83, 5.89, 22.93], [-1.94, 5.58, 25.18], [-3.78, 5.95, 24.95], [-1.93, 3.84, 24.68], [-3.9, 7.81, 7.53], [-1.95, 9.75, 7.33], [-1.95, 9.76, 9.23], [-3.9, 9.75, 9.27], [-1.95, 7.8, 9.27], [-3.9, 7.8, 11.28], [-1.95, 9.75, 11.24], [-1.95, 9.76, 13.17], [-3.9, 9.76, 13.17], [-1.95, 7.8, 13.17], [-3.9, 7.8, 15.12], [-1.95, 9.76, 15.12], [-1.95, 9.76, 17.07], [-3.9, 9.76, 17.07], [-1.95, 7.8, 17.07], [-3.9, 7.8, 19.03], [-1.95, 9.76, 19.03], [-1.97, 9.75, 20.94], [-3.9, 9.77, 20.99], [-1.94, 7.84, 21.01], [-3.86, 7.69, 22.98], [-2.01, 9.92, 22.95], [-1.92, 9.81, 24.75], [-3.9, 9.75, 24.84], [-1.93, 7.98, 25.0], [-7.8, 3.9, 7.53], [-5.86, 5.85, 7.33], [-5.85, 5.85, 9.23], [-0.0, 1.95, 9.27], [-5.85, 3.9, 9.27], [-7.8, 3.9, 11.28], [-5.85, 5.85, 11.24], [-5.85, 5.85, 13.17], [0.0, 1.95, 13.17], [-5.85, 3.9, 13.17], [0.0, 0.0, 15.12], [-5.85, 5.85, 15.12], [-5.85, 5.85, 17.07], [0.0, 1.95, 17.07], [-5.85, 3.9, 17.07], [0.0, 0.0, 19.03], [-5.85, 5.85, 19.03], [-5.88, 5.84, 21.03], [0.01, 1.96, 20.92], [-5.84, 3.91, 20.93], [3.9, 7.81, 22.9], [-5.94, 5.75, 22.99], [-6.05, 5.88, 25.13], [-0.08, 1.95, 25.06], [-5.74, 3.96, 25.32], [0.0, 3.9, 7.53], [1.95, 5.85, 7.33], [1.95, 5.85, 9.23], [-0.0, 5.85, 9.27], [-5.85, 7.8, 9.27], [0.0, 3.9, 11.28], [1.95, 5.85, 11.24], [1.95, 5.85, 13.17], [0.0, 5.85, 13.17], [1.95, 3.9, 13.17], [0.0, 3.9, 15.12], [1.95, 5.85, 15.12], [1.95, 5.85, 17.07], [0.0, 5.85, 17.07], [1.95, 3.9, 17.07], [0.0, 3.9, 19.03], [1.95, 5.85, 19.03], [1.92, 5.84, 20.91], [0.02, 5.85, 20.91], [-5.83, 7.81, 21.02], [0.01, 3.87, 22.97], [1.82, 5.92, 22.89], [1.99, 5.84, 24.67], [0.13, 5.81, 25.22], [-5.74, 7.84, 24.72], [0.0, 7.81, 7.53], [-1.95, 1.95, 7.33], [-1.95, 1.95, 9.23], [-0.0, 9.75, 9.27], [1.95, 7.8, 9.27], [0.0, 7.8, 11.28], [-1.95, 1.95, 11.24], [-1.95, 1.95, 13.17], [-3.9, 1.95, 13.17], [1.95, 7.8, 13.17], [0.0, 7.8, 15.12], [-1.95, 1.95, 15.12], [-1.95, 1.95, 17.07], [-3.9, 1.95, 17.07], [1.95, 7.8, 17.07], [0.0, 7.8, 19.03], [-1.95, 1.95, 19.03], [-1.98, 1.94, 20.92], [-3.89, 1.95, 21.02], [1.97, 7.8, 20.93], [-0.1, 7.74, 23.0], [-1.77, 1.88, 22.86], [-2.03, 1.85, 24.63], [-3.88, 2.01, 24.58], [1.94, 7.81, 24.78], [-7.4, 4.11, 43.04], [-0.78, 2.73, 42.96], [1.2, 6.68, 43.09], [-1.9, 5.35, 42.73], [-0.67, 2.94, 40.14], [-5.7, 7.51, 39.9], [-3.76, 11.4, 39.87], [0.97, 6.22, 39.69], [-5.61, 7.68, 37.08], [1.06, 6.39, 36.83], [-0.89, 2.49, 36.83], [-0.07, 9.01, 36.58], [1.15, 6.57, 33.99], [-3.89, 11.14, 33.74], [-5.84, 7.24, 33.74], [-1.12, 2.04, 33.49], [-3.8, 11.3, 30.92], [-1.01, 2.27, 30.64], [0.87, 6.07, 30.72], [-2.21, 4.88, 30.44], [-0.94, 2.33, 27.81], [-2.14, 5.22, 27.58], [-0.03, 8.93, 27.73], [0.53, 5.7, 27.49], [-3.5, 2.16, 43.04], [-4.68, 4.68, 42.96], [-2.71, 8.63, 43.09], [-5.81, 7.3, 42.73], [-4.57, 4.89, 40.14], [-1.8, 5.56, 39.9], [0.14, 9.45, 39.87], [-2.93, 8.17, 39.69], [-1.71, 5.73, 37.08], [-2.84, 8.34, 36.83], [-4.79, 4.44, 36.83], [-3.98, 10.96, 36.58], [-2.75, 8.52, 33.99], [0.02, 9.19, 33.74], [-1.93, 5.28, 33.74], [-5.02, 3.99, 33.49], [0.1, 9.35, 30.91], [-4.93, 4.14, 30.62], [-2.99, 8.06, 30.71], [-6.0, 6.73, 30.4], [-4.86, 4.18, 27.67], [-6.05, 6.74, 27.53], [-4.22, 10.75, 27.84], [-3.7, 7.76, 26.47]], "largest_force_eV_per_A": 0.059}, "run_times": ["structure search with the learned potential PET-MAD and D3 (173 atoms): 473 s on 16 vCPUs (AMD EPYC).", "r²SCAN+rVV10 potentials and edges of a bulk crystal in our DFT code, 2 runs (4 to 5 atoms): 4 to 6 s each on 16 vCPUs (AMD EPYC).", "HSE06 band edges of a bulk crystal in our DFT code, 2 runs (4 to 5 atoms): 5 to 7 s each on 16 vCPUs (AMD EPYC, Intel Xeon).", "r²SCAN+rVV10 relaxation of a slab in our DFT code, 5 runs (48 to 173 atoms): 29 to 498 s each on 16 vCPUs (AMD EPYC, Intel Xeon).", "r²SCAN+rVV10 single point of a slab in our DFT code, 5 runs (48 to 173 atoms): 38 to 541 s each on 16 vCPUs (AMD EPYC, Intel Xeon)."]}